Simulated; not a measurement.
{"subject": "Segregation of Ag to the Σ11 (332)[1-10] symmetric tilt boundary of Cu (fcc)", "series": ["Guests at the Σ11 (332)[1-10] symmetric tilt boundary of Cu (fcc), in which the guest changes", "Ag at the grain boundaries of Cu (fcc), in which the boundary changes", "Ag at the Σ11 (332)[1-10] symmetric tilt boundary of fcc metals, in which the host changes"], "method": "Plane-wave PAW r²SCAN, at a cutoff of 450 eV, with no spin–orbit coupling, zero-point energy or entropy. The periodic cell has 248 sites and one guest for every 1.20 nm² of the boundary, 10.1 Å from its images. Its size is fixed, and its second boundary, whose atoms are held, is 12.1 Å away. The learned potential PET-MAD proposed forms at the boundary from 25 starts. r²SCAN relaxed 7 of those forms, mostly the likeliest to be lowest. The perfect crystal, in a cell of 108 sites, was searched likewise. The starts had the guest both on sites and in holes, and an atom that it replaces goes to the perfect crystal. A guest beside a vacancy wasn't tried, and a large one may lie lower there. Relaxations ran to 0.015 eV/Å, looser than the program's default, on 4 k-points with a Gaussian smearing of 0.25 eV. Each energy is a single point on 21 k-points, at a smearing of 0.15 eV, with a search for lower electronic states, extrapolated to no smearing. In those the program solves a few k-points and interpolates to the rest, which isn't its default, and the search's trials take a coarser mesh. The other cells' meshes are about as dense. The other methods are such single points on r²SCAN's lowest structures, scaled to their own volume of Cu: PBEsol (360 eV, lengths × 0.9964) and RPBE (360 eV, lengths × 1.0269). Neighbours are an element's atoms up to 1.25 times as far as its nearest. A segregation energy is a form's energy less that of the guest's lowest form in the perfect crystal, so a negative one means that the boundary binds it. Whether the guest would dissolve or precipitate isn't tested.", "known_errors": "In our tests on 14 cases in metals, twice the area moved the lowest segregation energy by 0.04 eV on average (6% of the mean size, and at most 0.20 eV), and the change in the work of separation by 0.05 eV on average (5% of the mean size, and at most 0.39 eV). Harder searches on other potentials found a form over 0.05 eV lower, in the bulk or at the boundary, in none of 40 random cases, and on the faces in 1 of 40.", "lab_check": "This sort missed its lab check, of segregation energies in metals. Differences between guests' enthalpies in one metal were off by 0.43 eV, or 139% of their measured size. The median of three of our higher-energy boundaries stood for a polycrystal. Ours is the lowest site's energy at 0 K, while a measurement is made hot, and averages over many sites.", "clean_boundary": {"method": "r²SCAN", "crystal": "fcc", "sigma": 11, "disorientation_deg": 50.48, "energy_J_m2": 0.771, "excess_volume_A": 0.24, "work_of_separation_J_m2": 2.65, "roomiest_hole_radius_A": 2.02, "roomiest_hole_radius_in_the_bulk_A": 1.79, "repeat_in_coincidence_cells": 1, "found_by": "A search of 1,352 trials on interatomic potentials, ranked by the learned PET-MAD, varied the grains' slide, the boundary's number of atoms and its repeat, at the crystal's composition. r²SCAN relaxed the lowest candidates, and this is the lowest of those that ended soundly, or the simplest that ties with it."}, "in_the_perfect_crystal": [{"form": "in place of Cu", "r²SCAN": {"site_without_the_guest": {"neighbours": "12 Cu at a mean 2.53 Å", "Voronoi_volume_A3": 11.4}, "guest_to_neighbours_A": {"Cu": [2.59, 2.59, 2.59, 2.59, 2.59, 2.59, 2.59, 2.59, 2.59, 2.59, 2.59, 2.59]}, "guest_Voronoi_volume_A3": 12.3, "largest_move_of_the_host_A": 0.06, "guest_Bader_charge_e": -0.17}}], "at_the_boundary": [{"form": "in place of Cu, 1.5 Å from the plane (the roomiest site)", "such_places_per_nm2": 6.67, "r²SCAN": {"site_without_the_guest": {"neighbours": "12 Cu at a mean 2.63 Å", "Voronoi_volume_A3": 12.9}, "guest_to_neighbours_A": {"Cu": [2.58, 2.58, 2.59, 2.59, 2.64, 2.64, 2.69, 2.69, 2.78, 2.79, 2.84, 2.93, 3.04]}, "guest_Voronoi_volume_A3": 13.9, "largest_move_of_the_host_A": 0.11, "guest_Bader_charge_e": -0.12, "segregation_energy_eV": -0.47}}, {"form": "in place of Cu, 1.1 Å from the plane", "such_places_per_nm2": 6.67, "r²SCAN": {"site_without_the_guest": {"neighbours": "11 Cu at a mean 2.56 Å", "Voronoi_volume_A3": 12.4}, "guest_to_neighbours_A": {"Cu": [2.43, 2.56, 2.56, 2.61, 2.61, 2.64, 2.64, 2.71, 2.75, 2.75, 2.84]}, "guest_Voronoi_volume_A3": 13.8, "largest_move_of_the_host_A": 0.21, "guest_Bader_charge_e": -0.11, "segregation_energy_eV": -0.27}}, {"form": "in place of Cu, 3.6 Å from the plane", "such_places_per_nm2": 6.67, "r²SCAN": {"site_without_the_guest": {"neighbours": "12 Cu at a mean 2.56 Å", "Voronoi_volume_A3": 11.9}, "guest_to_neighbours_A": {"Cu": [2.52, 2.56, 2.56, 2.59, 2.59, 2.68, 2.68, 2.68, 2.68, 2.74, 2.74, 2.77, 3.13]}, "guest_Voronoi_volume_A3": 13.1, "largest_move_of_the_host_A": 0.21, "guest_Bader_charge_e": -0.14, "segregation_energy_eV": -0.24}}, {"form": "in place of Cu, 0.7 Å from the plane", "such_places_per_nm2": 6.67, "r²SCAN": {"site_without_the_guest": {"neighbours": "12 Cu at a mean 2.55 Å", "Voronoi_volume_A3": 11.8}, "guest_to_neighbours_A": {"Cu": [2.57, 2.57, 2.58, 2.58, 2.63, 2.63, 2.63, 2.65, 2.65, 2.69, 2.71, 2.71]}, "guest_Voronoi_volume_A3": 13.1, "largest_move_of_the_host_A": 0.18, "guest_Bader_charge_e": -0.16, "segregation_energy_eV": -0.21}}, {"form": "in place of Cu, 3.3 Å from the plane", "such_places_per_nm2": 6.67, "r²SCAN": {"site_without_the_guest": {"neighbours": "12 Cu at a mean 2.54 Å", "Voronoi_volume_A3": 11.5}, "guest_to_neighbours_A": {"Cu": [2.57, 2.57, 2.58, 2.59, 2.59, 2.6, 2.6, 2.62, 2.62, 2.65, 2.66, 2.66]}, "guest_Voronoi_volume_A3": 12.5, "largest_move_of_the_host_A": 0.13, "guest_Bader_charge_e": -0.17, "segregation_energy_eV": -0.08}}, {"form": "in place of Cu, 1.4 Å from the plane", "such_places_per_nm2": 6.67, "r²SCAN": {"site_without_the_guest": {"neighbours": "12 Cu at a mean 2.54 Å", "Voronoi_volume_A3": 11.5}, "guest_to_neighbours_A": {"Cu": [2.53, 2.56, 2.56, 2.58, 2.58, 2.59, 2.59, 2.62, 2.65, 2.65, 2.75, 2.76]}, "guest_Voronoi_volume_A3": 12.7, "largest_move_of_the_host_A": 0.2, "guest_Bader_charge_e": -0.18, "segregation_energy_eV": -0.07}}, {"form": "in place of Cu, 3.0 Å from the plane (the tightest site)", "such_places_per_nm2": 6.67, "r²SCAN": {"site_without_the_guest": {"neighbours": "12 Cu at a mean 2.53 Å", "Voronoi_volume_A3": 11.4}, "guest_to_neighbours_A": {"Cu": [2.57, 2.57, 2.58, 2.58, 2.58, 2.58, 2.58, 2.61, 2.61, 2.61, 2.61, 2.65]}, "guest_Voronoi_volume_A3": 12.4, "largest_move_of_the_host_A": 0.12, "guest_Bader_charge_e": -0.17, "segregation_energy_eV": -0.01}}], "lowest_form": {"segregation_energy_eV": {"r²SCAN": -0.47, "PBEsol": -0.45, "RPBE": -0.39}, "agreement": "The methods agree on the sign. In r²SCAN, PBEsol and RPBE the boundary binds the guest. They span 0.08 eV, or 17% of the largest."}, "cohesion": {"method": "The cell is parted at the weakest cut that was found for the clean boundary (others may be as weak) by 13 Å of vacuum, with a dipole correction, and relaxed. The change in the work of separation is the guest's energy on the faces less that in its lowest form at the boundary (Rice and Wang's measure), so a positive one strengthens it and a negative one embrittles it. This is ideal brittle parting, with no plasticity, and it matters only as far as the guest gathers there. r²SCAN relaxed 4 of the potential's forms on the faces.", "lab_check": "This sort passed its lab check, of the sign of a guest's effect on cohesion in metals. Most of those measurements are loose, and the size of the change is unchecked.", "with_the_guest_in_its_lowest_form_on_or_just_under_either_face": {"form": "in place of Cu, 0.3 Å beyond the outermost plane of a face", "r²SCAN": {"site_without_the_guest": {"neighbours": "7 Cu at a mean 2.48 Å"}, "guest_off_that_site_A": 0.33, "guest_to_neighbours_A": {"Cu": [2.62, 2.62, 2.63, 2.63, 2.66, 2.66, 2.68]}, "largest_move_of_the_host_A": 0.08, "guest_Bader_charge_e": -0.08, "change_in_work_function_eV": -0.04, "segregation_energy_eV": -0.76}, "change_in_work_of_separation_eV_per_guest": {"r²SCAN": -0.29, "PBEsol": -0.24, "RPBE": -0.28}, "at_this_coverage": {"r²SCAN": {"J_m2": -0.04, "percent_of_the_clean_work": -1.5}}, "agreement": "The methods agree on the sign. In r²SCAN, PBEsol and RPBE it lowers the work of separation of the boundary. They span 0.05 eV, or 17% of the largest."}, "with_the_guest_left_where_that_cut_finds_it": {"form": "in place of Cu, 1.0 Å beneath the outermost plane of a face, though open to the vacuum", "r²SCAN": {"site_without_the_guest": {"neighbours": "9 Cu at a mean 2.52 Å"}, "guest_off_that_site_A": 0.41, "guest_to_neighbours_A": {"Cu": [2.59, 2.59, 2.61, 2.61, 2.61, 2.61, 2.8, 2.81, 2.89]}, "largest_move_of_the_host_A": 0.1, "guest_Bader_charge_e": -0.11, "change_in_work_function_eV": 0.0, "segregation_energy_eV": -0.59}, "change_in_work_of_separation_eV_per_guest": {"r²SCAN": -0.12, "PBEsol": -0.09, "RPBE": -0.12}, "at_this_coverage": {"r²SCAN": {"J_m2": -0.02, "percent_of_the_clean_work": -0.6}}, "agreement": "The methods agree on the sign. In r²SCAN, PBEsol and RPBE it lowers the work of this parting, which isn't the easiest. They span 0.03 eV, or 25% of the largest."}}, "structure": {"about": "The lowest form at the boundary, relaxed in r²SCAN, in Å, from the guest outwards. The boundary is normal to z.", "cell": [[10.113, 0.0, 0.0], [5.057, 11.859, 0.0], [0.0, 0.0, 24.108]], "atoms": "Ag 0.00 0.00 0.00; Cu -1.30 -1.98 -1.01; Cu 1.30 -1.98 -1.01; Cu 2.59 0.07 -0.07; Cu -2.59 0.07 -0.07; Cu -1.29 0.84 2.14; Cu 1.30 0.84 2.14; Cu -1.28 2.36 0.01; Cu 1.29 2.36 0.01; Cu -1.27 1.17 -2.18; Cu 1.28 1.17 -2.18; Cu 0.00 -1.30 2.53; Cu 0.00 -0.90 -2.79; Cu 0.00 -2.93 0.81; Cu 0.00 2.97 2.01; Cu -2.53 -1.29 2.49; Cu 2.53 -1.29 2.49; Cu -2.53 -0.89 -2.78; Cu 2.53 -0.89 -2.78; Cu 0.00 3.38 -1.88; Cu -2.53 -2.95 0.82; Cu 2.54 -2.95 0.82; Cu 0.00 -4.14 -1.29; Cu -3.80 -1.91 -0.97; Cu 3.80 -1.91 -0.97; Cu -3.80 0.82 2.07; Cu 3.80 0.82 2.07; Cu -2.54 2.99 2.02; Cu 2.54 2.99 2.02; Cu -3.80 2.33 0.01; Cu 3.80 2.34 0.01; Cu -3.79 1.16 -2.16; Cu 3.80 1.16 -2.16; Cu 0.00 1.83 4.14; Cu -1.27 -0.32 4.42; Cu 1.27 -0.32 4.42; Cu -1.26 -3.06 -3.23; Cu 1.27 -3.06 -3.23; Cu -2.53 3.39 -1.89; Cu 2.54 3.39 -1.89; Cu 0.01 4.64 0.35; Cu 0.00 2.26 -4.11; Cu -1.26 -3.59 2.82; Cu 1.26 -3.59 2.82; Cu -1.26 0.15 -4.62; Cu 1.27 0.15 -4.62; Cu -2.54 -4.15 -1.28; Cu 2.54 -4.15 -1.28; Cu 5.06 0.08 -0.07; Cu -2.54 1.83 4.13; Cu 2.54 1.83 4.13; Cu -2.53 4.64 0.35; Cu 2.54 4.64 0.35; Cu -1.26 -5.11 0.77; Cu 1.27 -5.11 0.77; Cu -2.53 2.26 -4.11; Cu 2.53 2.26 -4.11; Cu 0.00 -2.53 4.72; Cu 0.00 -1.97 -5.13; Cu -1.26 4.04 3.78; Cu 1.27 4.04 3.78; Cu -5.06 -1.29 2.48; Cu -3.79 -0.32 4.40; Cu 3.79 -0.32 4.40; Cu -3.79 -3.05 -3.20; Cu -5.05 -0.89 -2.78; Cu -5.06 -2.95 0.82; Cu -2.53 -2.53 4.71; Cu 2.53 -2.53 4.71; Cu -1.26 5.58 -1.57; Cu 1.27 5.58 -1.57; Cu -3.79 -3.59 2.83; Cu -3.79 0.15 -4.62; Cu -1.26 4.44 -3.80; Cu 3.80 0.15 -4.62; Cu 1.27 4.44 -3.80; Cu -2.53 -1.97 -5.13; Cu 2.53 -1.97 -5.13; Cu 5.06 2.99 2.01; Cu 0.00 -5.24 -3.51; Cu 5.06 3.39 -1.88; Cu 0.00 0.72 6.35; Cu -3.79 -5.12 0.77; Cu 0.00 -5.83 2.90; Cu 0.00 1.19 -6.46; Cu -5.05 -4.13 -1.28; Cu 3.80 4.05 3.79; Cu 5.06 1.83 4.12; Cu -2.53 -5.24 -3.51; Cu 2.54 -5.24 -3.51; Cu -1.26 2.90 6.04; Cu 1.27 2.90 6.04; Cu -2.53 0.72 6.35; Cu 2.53 0.72 6.34; Cu 5.06 4.64 0.35; Cu 5.06 2.25 -4.11; Cu -1.26 -1.47 6.64; Cu 1.27 -1.47 6.64; Cu 3.80 5.58 -1.58; Cu -1.26 -4.16 -5.44; Cu 1.27 -4.16 -5.44; Cu 3.80 4.44 -3.80; Cu -2.52 -5.83 2.91; Cu 2.53 -5.83 2.91; Cu -1.26 3.34 -6.03; Cu 1.27 3.34 -6.03; Cu -1.26 -4.76 4.99; Cu 1.27 -4.76 4.99; Cu -2.53 1.19 -6.46; Cu 2.53 1.19 -6.46; Cu -1.26 -0.87 -7.06; Cu 1.27 -0.87 -7.06; Cu -5.06 -2.52 4.71; Cu -5.05 -1.97 -5.12; Cu 0.00 5.05 5.60; Cu -3.79 2.90 6.04; Cu 3.80 2.90 6.04; Cu -6.32 -3.05 -3.21; Cu -3.79 -1.47 6.63; Cu 3.79 -1.47 6.63; Cu -6.32 -3.59 2.83; Cu -3.79 -4.16 -5.43; Cu 0.00 -3.67 6.94; Cu 3.79 3.34 -6.03; Cu -3.79 -4.76 4.99; Cu 0.00 5.52 -5.72; Cu -2.52 5.05 5.61; Cu 2.53 5.05 5.61; Cu 0.00 -3.10 -7.35; Cu -3.79 -0.87 -7.06; Cu 3.80 -0.87 -7.06; Cu -5.05 -5.23 -3.51; Cu 5.06 0.72 6.34; Cu -6.32 -5.12 0.77; Cu -2.52 -3.66 6.93; Cu 2.53 -3.66 6.93; Cu -5.05 -5.83 2.91; Cu 5.06 1.19 -6.46; Cu -2.53 5.51 -5.72; Cu 2.53 5.52 -5.72; Cu -2.53 -3.10 -7.35; Cu 2.53 -3.10 -7.35; Cu 6.32 4.05 3.79; Cu -1.26 1.78 8.26; Cu 1.27 1.78 8.26; Cu 0.00 -0.40 8.56; Cu 6.33 5.58 -1.58; Cu 6.32 4.44 -3.80; Cu -1.26 2.20 -8.28; Cu 1.27 2.20 -8.28; Cu 0.00 3.98 7.96; Cu -2.53 -0.40 8.55; Cu 2.53 -0.40 8.55; Cu 5.06 5.05 5.61; Cu 0.00 4.42 -7.94; Cu 0.00 0.21 -9.14; Cu -2.53 3.98 7.96; Cu 2.53 3.98 7.96; Cu -3.79 1.78 8.26; Cu 3.80 1.78 8.26; Cu -6.32 -4.16 -5.43; Cu -1.26 -2.59 8.86; Cu 1.27 -2.58 8.86; Cu -5.05 -3.66 6.93; Cu 6.32 3.34 -6.03; Cu -6.32 -4.76 4.99; Cu -3.79 2.20 -8.28; Cu 3.80 2.20 -8.28; Cu -1.26 -5.30 -7.66; Cu 1.27 -5.30 -7.66; Cu 5.06 5.51 -5.73; Cu -2.53 4.42 -7.94; Cu 2.53 4.42 -7.94; Cu -5.05 -3.10 -7.34; Cu -2.53 0.21 -9.14; Cu 2.53 0.21 -9.14; Cu -1.26 -5.77 7.45; Cu 1.27 -5.77 7.45; Cu -1.26 -2.03 -9.23; Cu 1.27 -2.03 -9.23; Cu -5.06 -0.40 8.55; Cu -3.79 -2.58 8.85; Cu 3.79 -2.58 8.85; Cu -3.79 -5.30 -7.66; Cu -3.79 -5.77 7.44; Cu -3.79 -2.03 -9.23; Cu 3.80 -2.03 -9.23; Cu 5.06 3.98 7.96; Cu 5.06 4.42 -7.94; Cu 0.00 -4.74 9.29; Cu 5.06 0.21 -9.14; Cu 0.00 -4.33 -9.57; Cu 0.00 3.26 -10.05; Cu 0.00 2.84 10.17; Cu -1.26 0.64 10.49; Cu 1.27 0.64 10.49; Cu -2.53 -4.73 9.28; Cu 2.53 -4.73 9.28; Cu -2.53 -4.33 -9.57; Cu 2.53 -4.33 -9.57; Cu -2.52 3.26 -10.05; Cu -2.52 2.84 10.17; Cu 2.53 3.26 -10.05; Cu 2.53 2.84 10.17; Cu 0.00 -1.51 10.77; Cu -3.79 0.64 10.48; Cu -2.53 -1.51 10.77; Cu 3.80 0.64 10.48; Cu 2.53 -1.51 10.77; Cu -1.26 5.07 9.90; Cu 1.27 5.07 9.90; Cu -6.32 -5.30 -7.66; Cu -6.32 -5.77 7.44; Cu -1.26 -0.50 -11.29; Cu 1.27 -0.50 -11.29; Cu -1.26 5.43 -9.99; Cu 1.27 5.43 -9.99; Cu 0.00 -2.67 -11.23; Cu -5.05 -4.73 9.28; Cu -5.05 -4.33 -9.57; Cu 5.06 3.26 -10.05; Cu 5.06 2.84 10.17; Cu 3.79 5.07 9.90; Cu -1.26 -3.73 11.11; Cu 1.27 -3.73 11.11; Cu -2.53 -2.67 -11.23; Cu 0.00 1.60 -11.71; Cu 2.53 -2.67 -11.23; Cu -3.79 -0.50 -11.29; Cu 3.80 -0.50 -11.29; Cu 3.80 5.43 -9.99; Cu -5.05 -1.51 10.77; Cu -2.53 1.60 -11.71; Cu 2.53 1.60 -11.71; Cu -3.79 -3.73 11.11; Cu -5.05 -2.67 -11.23; Cu -1.26 3.90 -12.05; Cu 1.27 3.90 -12.05; Cu 6.32 5.07 9.90; Cu 5.06 1.60 -11.71; Cu 6.32 5.43 -9.99; Cu 3.80 3.90 -12.05; Cu 0.00 -5.71 11.97; Cu -6.32 -3.73 11.11; Cu -2.53 -5.71 11.97; Cu 2.53 -5.71 11.97; Cu 6.32 3.90 -12.05; Cu -5.05 -5.71 11.97"}, "run_times": ["relaxations with the learned potential PET-MAD, which propose the guest's sites, 3 runs (108 to 248 atoms): 132 to 303 s each on 16 vCPUs (AMD EPYC, Intel Xeon).", "r²SCAN relaxation, 4 runs (108 to 109 atoms): 87 to 290 s each on 8 vCPUs (AMD EPYC).", "r²SCAN single point, with a search for lower electronic states, in the DFT code (108 atoms): 354 s on 16 vCPUs (AMD EPYC).", "r²SCAN single point, with a search for lower electronic states, in the DFT code, 2 runs (108 to 248 atoms): 40 to 106 s each on one H200.", "PBEsol stresses of the perfect crystal, for its lattice, in the DFT code (1 atoms): 4 s on 16 vCPUs (AMD EPYC).", "PBEsol single point, with a search for lower electronic states, in the DFT code, 2 runs (108 atoms): 292 to 319 s each on 8 vCPUs (AMD EPYC).", "RPBE stresses of the perfect crystal, for its lattice, in the DFT code (1 atoms): 5 s on 16 vCPUs (AMD EPYC).", "RPBE single point, with a search for lower electronic states, in the DFT code, 2 runs (108 atoms): 348 to 466 s each on 8 vCPUs (AMD EPYC).", "r²SCAN relaxation, 9 runs (248 atoms): 231 to 692 s each on 16 vCPUs (AMD EPYC, Intel Xeon).", "r²SCAN single point, with a search for lower electronic states, in the DFT code, 8 runs (248 atoms): 1,036 to 3,264 s each on 32 vCPUs (AMD EPYC, Intel Xeon).", "PBEsol single point, with a search for lower electronic states, in the DFT code (248 atoms): 1,925 s on 32 vCPUs (Intel Xeon).", "PBEsol single point, with a search for lower electronic states, in the DFT code, 2 runs (248 atoms): 46 to 56 s each on one H200.", "RPBE single point, with a search for lower electronic states, in the DFT code (248 atoms): 470 s on 32 vCPUs (AMD EPYC).", "RPBE single point, with a search for lower electronic states, in the DFT code, 2 runs (248 atoms): 44 to 61 s each on one H200.", "r²SCAN relaxation (248 atoms): 18 s on one H200.", "r²SCAN relaxation, 4 runs (248 to 249 atoms): 219 to 356 s each on 32 vCPUs (AMD EPYC, Intel Xeon).", "r²SCAN relaxation (248 atoms): 31 s on one H100.", "r²SCAN single point, with a search for lower electronic states, in the DFT code, 3 runs (248 to 249 atoms): 110 to 113 s each on one H100.", "PBEsol single point, with a search for lower electronic states, in the DFT code, 2 runs (248 atoms): 55 to 61 s each on one H100.", "RPBE single point, with a search for lower electronic states, in the DFT code, 2 runs (248 atoms): 61 to 65 s each on one H100."]}